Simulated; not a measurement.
{"property": "cleavage with guests", "host": "Rh", "host_structure": "fcc", "plane": "(1 1 1)", "guest": "Zr on Rh sites", "coverage": "4.0 per nm², which is 1 in 4 of the plane's own cells", "series": ["The cleavage of fcc Rh on (1 1 1), with guests on Rh sites, 1 in 4 cells", "The cleavage of fcc Rh on (1 1 1), with Zr on Rh sites"], "definition": "The guests lie in an ordered sheet at the cut. The work of separation is the energy to part the crystal at a cut, per unit area, and so is the sum of the two new faces' energies. The rigid one moves the two sides apart with no atom relaxed, and the traction is its slope with the opening. The relaxed work's change for each guest is the guest's energy on the new face less that in the crystal, which is the segregation energy in Rice and Wang's theory of embrittlement. A negative one weakens the crystal. The number of guests is fixed, as in a fast fracture, and every cell is neutral. The relaxed work takes them from their lowest form in the crystal to their lowest on a face, and the rigid one parts the crystal as it has relaxed around them. The rigid values are those of one cut. The cut one layer further along, or one that leaves the guests on the other half, can be weaker. Other defects of the same atoms in the crystal, such as an interstitial guest beside a vacancy, weren't searched, and may be lower. The z axis is the plane's normal, so a slab's upper face is (1 1 1).", "method": "r²SCAN in VASP 6.6.1 (a patched build), on 28 sites that are 15.4 Å thick, in a cell of 5.37 × 5.37 Å at 60°, with about 12.5 Å of vacuum once they're apart. The learned potential PET-MAD ranked the plane's cuts, of which r²SCAN's lowest was taken, and searched the clean faces for a reconstruction in this cell. It then relaxed the guest from the faces' outermost Rh sites, and from each sort of Rh site in the crystal, in 22 relaxations. r²SCAN relaxed the lowest forms, and every value and structure here is DFT's. In the crystal the plane's lattice and the cell's lean were held, and its height relaxed on the coarser mesh, so the traction at no opening isn't quite zero. Moments were tried with the guest in the crystal and on a face. In the guest's relaxations, the host's own atoms were given moments only on a face whose clean form has some. Proposed forms in which a layer peels off, or a whole dense plane of a clean face slides onto other sites, were left out, since in a metastable crystal they begin another phase. The slab's middle, with 4 of its atoms, was held as in the crystal. The rest was relaxed on 25 k-points, and the energy is on 75 k-points, with Methfessel–Paxton smearing of 0.16 eV and, where its faces differ, a dipole correction. A relaxation had that only if the slab has a gap and its two vacuum levels differ by over 1 eV. The closed cell has the same points in the plane, and its cut was opened by lengthening its third vector, with fewer points along that as it opens, which can move the curve's tail by up to 3% of the work. All values are from plane waves to 600 eV and the PAW datasets Rh_sv_GW and Zr_sv_GW. Stresses were corrected for the basis's Pulay stress. Moments, parallel on each face, were tried on any d elements among the atoms that lose bonds. A magnetic state is given if it's over 4 meV lower, so where moments are just setting in, a traction can be too high by a few per cent of the peak. PBEsol, RPBE and r²SCAN+rVV10 repeated the key energies, and the traction at r²SCAN's peak, as single points on its structures, strained to their own lattices, but for r²SCAN+rVV10, which is on r²SCAN's. The other functionals had the starting moments of r²SCAN's magnetic states, and tried no others. Bader's charges are from critic2. Neighbours are listed out to 3.28 Å, or to 1.22 times the nearest one's distance if that is more, and gaps are those on the k-mesh. There is no spin–orbit coupling, zero-point motion or temperature.", "known_errors": "On the cases calculated so far, the main method missed its check against published measurements, most of them taken from abstracts or at second hand: against solutes' measured enthalpies of segregation to elements' surfaces, the sign was right in 63 of 69. The size was off by 85% (0.33 eV) at the median of 30, and typically 1.7 times the measured one, and the order was right in 87% of the pairs whose measurements differ by over 30%. In a few tests, a finer k-mesh, a thicker slab or single points in a second code, our DFT code, moved a guest's change in the relaxed work by about 0.01 eV, or under 1% of its cell's work. A harder search of 9 random cases moved none by over 0.01 eV. Those forms are included, but a face, or a guest on a site, may have a lower one too. The changes in the rigid work and the traction depend far more on the guest's form, and on how it lies to the cut: with N in AlN, two equally low forms give the first as 0.0 and −1.0 eV. ", "doubts": ["Some of these results are doubtful; see the notes after them."], "change_in_the_relaxed_work_eV_per_guest": {"r2SCAN": -0.12, "PBEsol": -0.22, "RPBE": 0.0, "r2SCAN+rVV10": -0.19}, "agreement_on_that_change": "A method is within 0.03 eV of zero, so the sign is unsure. The methods span 0.22 eV, or 166% of their mean size.", "change_in_the_relaxed_work_percent": {"r2SCAN": -1.7, "PBEsol": -3.0, "RPBE": 0.1, "r2SCAN+rVV10": -2.3}, "change_in_the_rigid_work_eV_per_guest": {"r2SCAN": -0.01, "PBEsol": -0.08, "RPBE": 0.09, "r2SCAN+rVV10": -0.07}, "change_in_the_peak_traction_percent": {"r2SCAN": -5.6, "PBEsol": -7.1, "RPBE": -5.6, "r2SCAN+rVV10": -5.7}, "agreement_on_the_traction's_change": "The methods agree on the sign. They span 1.5 percentage points, or 25% of their mean size.", "relaxed_work_of_separation_J_per_m2": {"with_guests": {"r2SCAN": 4.47, "PBEsol": 4.76, "RPBE": 3.66, "r2SCAN+rVV10": 5.2}, "clean": {"r2SCAN": 4.54, "PBEsol": 4.91, "RPBE": 3.65, "r2SCAN+rVV10": 5.32}}, "peak_traction_GPa": {"with_guests": {"r2SCAN": 32.6, "PBEsol": 35.2, "RPBE": 28.1, "r2SCAN+rVV10": 35.0}, "clean": {"r2SCAN": 34.5, "PBEsol": 37.8, "RPBE": 29.8, "r2SCAN+rVV10": 37.1}}, "cut": {"bonds_broken_in_the_cell": "12 Rh–Rh of 2.69 Å", "outermost_atoms": "4 Rh on both faces", "gap_between_its_atomic_planes_ang": 2.19}, "perfect_crystal_r2SCAN": {"space_group": "Fm-3m (225)", "conventional_cell_to_which_the_indices_refer": {"a_ang": 3.8}, "atoms": [{"element": "Rh", "neighbours_ang": "12 Rh at 2.687", "bader_charge_e": 0.0}]}, "guest_in_the_crystal_r2SCAN": {"distance_from_the_cut's_middle_ang": 1.13, "neighbours_ang": "6 Rh at 2.687, 6 Rh at 2.749", "bader_charge_e": 1.72, "expansion_along_the_normal_on_the_coarser_mesh_ang": 0.16, "that_on_the_finer_mesh_estimated_from_its_remaining_stress_ang": 0.13, "starts_on_the_coarser_mesh": [{"start": "one of the search's", "ended": "as the one given"}], "structure": {"cell_ang": [[5.374, 0.0, 0.0], [2.687, 4.654, 0.0], [-2.687, -1.551, 15.514]], "atoms_ang": ["Rh 1.344 0.776 1.096", "Rh 2.685 1.550 3.337", "Rh 4.031 2.327 5.552", "Rh 5.371 3.101 7.748", "Rh 6.718 3.879 9.886", "Rh 8.049 4.647 12.147", "Rh 2.674 3.110 1.151", "Rh 4.031 3.880 3.337", "Rh 5.371 4.656 5.550", "Rh 6.718 5.434 7.748", "Rh 8.060 6.207 9.961", "Rh 9.405 6.996 12.147", "Rh 10.749 7.757 14.406", "Rh 4.031 0.761 1.151", "Rh 5.376 1.550 3.337", "Rh 6.718 2.323 5.550", "Rh 8.065 3.101 7.748", "Rh 9.405 3.877 9.961", "Rh 10.761 4.647 12.147", "Rh 12.092 5.430 14.406", "Rh 5.387 3.110 1.151", "Rh 6.718 3.879 3.412", "Rh 8.065 4.656 5.550", "Rh 9.405 5.430 7.746", "Rh 10.750 6.207 9.961", "Rh 12.092 6.981 12.201", "Rh 13.436 7.757 14.406", "Zr 9.405 5.430 14.406"]}}, "guest_on_a_face_r2SCAN": {"face": "upper", "height_over_the_host's_outermost_atom_ang": 0.2, "neighbours_ang": "6 Rh at 2.695, 3 Rh at 2.837", "bader_charge_e": 1.65, "work_function_eV": {"upper_face": 4.62, "lower_face": 5.13}, "starts_on_the_coarser_mesh": [{"start": "one of the search's", "ended": "as the one given"}], "structure": {"cell_ang": [[5.374, 0.0, 0.0], [2.687, 4.654, 0.0], [0.0, 0.0, 25.7]], "atoms_ang": ["Rh 1.344 0.775 6.291", "Rh 2.689 1.552 8.444", "Rh 4.031 2.326 10.633", "Rh 5.375 3.102 12.832", "Rh 6.718 3.878 14.976", "Rh 8.066 4.656 17.224", "Rh 2.688 3.102 6.301", "Rh 4.031 3.876 8.444", "Rh 5.374 4.654 10.619", "Rh 6.718 5.429 12.832", "Rh 8.061 6.205 15.050", "Rh 9.406 6.976 17.224", "Rh 10.765 7.747 19.399", "Rh 4.031 0.775 6.301", "Rh 5.373 1.552 8.444", "Rh 6.718 2.326 10.619", "Rh 8.062 3.102 12.832", "Rh 9.406 3.877 15.050", "Rh 10.745 4.656 17.224", "Rh 12.093 5.448 19.399", "Rh 5.375 3.102 6.301", "Rh 6.718 3.878 8.449", "Rh 8.063 4.654 10.619", "Rh 9.406 5.429 12.832", "Rh 10.750 6.205 15.050", "Rh 12.093 6.981 17.273", "Rh 13.420 7.747 19.399", "Zr 9.406 5.429 19.603"]}}, "clean_slab_r2SCAN": {"work_function_eV": 5.12, "largest_move_from_the_crystal's_sites_ang": 0.05}, "rigid_opening_with_guests_r2SCAN": {"columns": ["opening_ang", "energy_J_per_m2", "traction_GPa", "largest_moment_muB"], "rows": ["0 | 0.0 | 0.33 | –", "0.25 | 0.401 | 27.0 | –", "0.45 | 1.011 | 32.4 | –", "0.5 | 1.173 | 32.6 | –", "0.65 | 1.655 | 31.4 | –", "0.9 | 2.383 | 26.6 | –", "1.4 | 3.432 | 15.8 | –", "2.2 | 4.215 | 5.46 | 0.51", "apart | 4.587 | – | 0.5"]}, "rigid_opening_clean_r2SCAN": {"columns": ["opening_ang", "energy_J_per_m2", "traction_GPa"], "rows": ["0 | 0.0 | 0.17", "0.25 | 0.437 | 29.2", "0.45 | 1.093 | 34.5", "0.65 | 1.77 | 32.6", "0.9 | 2.513 | 26.8", "1.4 | 3.545 | 15.1", "2.2 | 4.276 | 4.88", "apart | 4.594 | –"]}, "notes_on_the_results": {"doubts": ["From either of two starts, a single point for PBEsol's value kept under half the moments of the state that it repeats, so it may be another magnetic state's.", "From either of two starts, a single point for RPBE's value kept under half the moments of the state that it repeats, so it may be another magnetic state's.", "r²SCAN gave the host's atoms at the faces moments of up to 0.5 μB, though the crystal isn't a magnet. It tends to overstate metals' magnetism."]}, "run_times": ["r²SCAN relaxation of the crystal, in VASP (1 atoms): 168 s on 16 vCPUs (AMD EPYC).", "a search of cuts and their faces on the learned potential PET-MAD (7 atoms): 60 s on 16 vCPUs (Intel Xeon).", "r²SCAN relaxation of a slab, in VASP (7 atoms): 399 s on 16 vCPUs (AMD EPYC).", "r²SCAN trial of moments, in VASP (7 atoms): 632 s on 16 vCPUs (AMD EPYC).", "r²SCAN relaxation of a slab, from a shake, in VASP (7 atoms): 745 s on 16 vCPUs (AMD EPYC).", "a search of faces in a wider cell on the learned potential PET-MAD (28 atoms): 215 s on 16 vCPUs (AMD EPYC).", "r²SCAN relaxation of a slab, in VASP, 2 runs (28 atoms): 482 to 2,644 s each on 32 vCPUs (AMD EPYC).", "r²SCAN trial of moments, in VASP, 3 runs (28 atoms): 1,344 to 1,815 s each on 32 vCPUs (AMD EPYC).", "r²SCAN relaxation of a slab, from a shake, in VASP (28 atoms): 6,677 s on 32 vCPUs (AMD EPYC).", "a search of a guest's sites on the learned potential PET-MAD (28 atoms): 82 s on 16 vCPUs (AMD EPYC).", "r²SCAN single point of the closed cell, in VASP, 3 runs (28 atoms): 384 to 1,611 s each on 32 vCPUs (AMD EPYC, Intel Xeon).", "r²SCAN single point of a slab, in VASP, 4 runs (28 atoms): 1,616 to 4,798 s each on 32 vCPUs (Intel Xeon).", "r²SCAN single point of a partly opened cut, in VASP, 13 runs (28 atoms): 842 to 5,545 s each on 32 vCPUs (AMD EPYC).", "PBEsol relaxation of the crystal, in VASP (1 atoms): 27 s on 16 vCPUs (AMD EPYC).", "PBEsol single point of the closed cell, in VASP, 2 runs (28 atoms): 501 to 785 s each on 32 vCPUs (AMD EPYC).", "PBEsol single point of a slab, in VASP, 5 runs (28 atoms): 475 to 2,486 s each on 32 vCPUs (AMD EPYC).", "PBEsol single point of a partly opened cut, in VASP, 2 runs (28 atoms): 564 to 828 s each on 32 vCPUs (AMD EPYC, Intel Xeon).", "RPBE relaxation of the crystal, in VASP (1 atoms): 35 s on 16 vCPUs (AMD EPYC).", "RPBE single point of the closed cell, in VASP, 2 runs (28 atoms): 401 to 560 s each on 32 vCPUs (AMD EPYC, Intel Xeon).", "RPBE single point of a slab, in VASP, 5 runs (28 atoms): 646 to 2,501 s each on 32 vCPUs (AMD EPYC, Intel Xeon).", "RPBE single point of a partly opened cut, in VASP, 2 runs (28 atoms): 758 to 1,192 s each on 32 vCPUs (AMD EPYC).", "r²SCAN+rVV10 single point of the closed cell, in VASP, 2 runs (28 atoms): 573 to 968 s each on 32 vCPUs (AMD EPYC, Intel Xeon).", "r²SCAN+rVV10 single point of a slab, in VASP, 4 runs (28 atoms): 882 to 3,719 s each on 32 vCPUs (AMD EPYC, Intel Xeon).", "r²SCAN+rVV10 single point of a partly opened cut, in VASP, 2 runs (28 atoms): 1,178 to 1,888 s each on 32 vCPUs (AMD EPYC).", "r²SCAN relaxation of the crystal with its guest, in VASP (28 atoms): 1,192 s on 32 vCPUs (Intel Xeon)."]}